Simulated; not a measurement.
{"material": "P-42₁m BaTe₃(001) on P-43m Cu₃TaS₄(100)", "family": "junctions of semiconductors and insulators", "design": {"substrate": "Cu3TaS4", "film": "BaTe3", "fit": 1}, "method": "One abrupt interface between two stoichiometric slabs in vacuum, at 0 K, with the film strained to the substrate. Indices are on the axes of each space group's standard setting. Each crystal was relaxed beforehand in r²SCAN+rVV10 in VASP. The learned potential PET-MAD ranked its faces and endings, and with D3 chose the arrangement, and but for magnetic metals and some other magnets set the film's thinning and inner displacements and each slab's far face, which DFT holds as they are. r²SCAN+rVV10 in our DFT code (PAW, 480 eV, dipole correction) relaxed up to 6 Å on each side of the interface, and the same atoms of each slab alone, for up to three pairs of endings. The values are those of the pair with the highest work of separation less the cost of its two cuts, which is the potential's less what the bare slabs gain in DFT. That pair's bare substrate is then looked up in a table, made once beforehand, of the slabs that this library's calculations relaxed for the same cut of that face. The lowest in the same cell and on the same k-mesh is taken, unless one on another mesh, or in a smaller cell that tiles this one, is clearly lower. Any with more paired anions is passed over. The table's slab is run as it stands, in this cell and on this k-mesh, and here it's 0.26 J/m² lower than the search's own. So the work of separation, the substrate's bare levels and the dipole are that slab's. The bare film is the search's own, and may not be its lowest. The film is then joined to that slab again, as it is wherever under 0.5 J/m² of work is left. On that build the new cell ends within 0.05 J/m² of the first, so the first is reported, with none of its values from that build. The field that carries the joined cell's band edges to the interface is still fitted with the search's own slab. Band edges are those of the unstrained bulk crystals in HSE06, plus any spin–orbit shift, lined up by the atoms' potentials in each slab's middle, and followed to the interface along any field there. The spin–orbit shifts of Cu₃TaS₄ and BaTe₃ are from r²SCAN in VASP.", "check_against_measurements": {"summary": "The valence offsets were compared with published measurements on 103 pairs, whatever face was measured, and the conduction offsets on 40, many of them derived from measured gaps. They were 0.91 and 0.93 eV off (root mean square). Half of the valence offsets were within 0.38 eV, but 19 missed by over 1 eV, and the worst by 3.9 eV. Sorted afterwards, those with a face that is said to be made neutral by a partly filled plane, or with a warning of a field, did no better than predicting no change, and those with a gap of over 6 eV were about 1.2 eV off. The work and the dipole are unchecked. About a fifth of the library was added after this comparison: most of its magnets, ordered alloys and semimetals, every crystal of over 24 atoms, and those with Pr, Nd or a noble gas.", "properties": {"valence offset": {"bar": "missed, with a mean error in a change of 0.92 eV, against a bar of 0.35 and 1.76 for predicting no change", "least_change_taken_as_resolved": "0.95 eV"}, "conduction offset": {"bar": "missed, with a mean error in a change of 0.70 eV, against a bar of 0.35 and 1.42 for predicting no change", "least_change_taken_as_resolved": "0.95 eV"}}}, "warnings": ["Nothing tests how far the two crystals would react in time, or whether this interface could be grown. Other faces, endings or oxygen contents can give very different values."], "caution": "Some of these results are doubtful; see the notes after them.", "substrate": {"formula": "Cu3TaS4", "space_group": "P-43m", "lattice_lengths_A": [5.448, 5.448, 5.448], "face": "(100)", "cells_in_the_ending": 2, "outer_planes_before_relaxing": "Cu, S₄ at 1.4 Å, Cu₄Ta₂ at 2.7 Å", "on_the_relaxed_bare_face": "each element's outermost atom lies at a depth of 0.0 Å for S, 1.3 Å for Ta and 1.3 Å for Cu", "hse06_gap_eV": 2.85, "r2scan_rvv10_gap_without_spin_orbit_coupling_eV": 2.06, "spin_orbit_coupling_included": true, "bare_ionisation_energy_eV": 6.71, "bare_electron_affinity_eV": 3.87}, "film": {"formula": "BaTe3", "space_group": "P-42_1m", "lattice_lengths_A": [7.971, 7.971, 4.426], "face": "(001)", "cells_in_the_ending": 1, "outer_planes_before_relaxing": "Te₂, Te at 1.7 Å, Ba₂ at 2.2 Å, Te at 2.7 Å (the cut goes through a plane of Te₄, and leaves it partly filled, with Te₂)", "on_the_relaxed_bare_face": "each element's outermost atom lies at a depth of 0.0 Å for Te and 2.1 Å for Ba", "note": "The lattice lengths are the unstrained crystal's, and the bare levels the strained film's.", "hse06_gap_eV": 1.37, "r2scan_rvv10_gap_without_spin_orbit_coupling_eV": 1.07, "spin_orbit_coupling_included": true, "bare_ionisation_energy_eV": 6.1, "bare_electron_affinity_eV": 4.73}, "fit": "1 cell of BaTe₃(001) on 2 of Cu₃TaS₄(100), with [100] along [011], in 59.4 Å² and 104 atoms; the film is strained by −3.3% and −3.3% in the plane and +2.9% along its normal", "values": {"valence_offset_eV": -0.55, "conduction_offset_eV": -2.03, "work_of_separation_J_per_m2": 0.22, "shortest_distance_across_A": 2.68, "interface_dipole_eV": -1.16, "alignment": "staggered (type II), with the lower conduction edge in BaTe₃ and the higher valence edge in Cu₃TaS₄"}, "standard_errors": {"valence_offset_eV": 0.55, "conduction_offset_eV": 0.55, "work_of_separation_J_per_m2": 0.01, "shortest_distance_across_A": 0.48, "interface_dipole_eV": 0.55}, "definitions": {"valence_offset_eV": "The film's valence edge less the substrate's.", "conduction_offset_eV": "The film's conduction edge less the substrate's.", "work_of_separation_J_per_m2": "The energy to part the interface into two relaxed slabs, with the film still strained.", "shortest_distance_across_A": "The shortest distance between an atom of the substrate and one of the film.", "interface_dipole_eV": "How far joining raises the film's levels against the substrate's, from where a common vacuum level puts them.", "standard_errors": "Rough allowances for tied endings or joined cells, a field in a slab, charge in r²SCAN's bands or a semimetal's gap on the k-mesh. They aren't statistical, and leave out the method's own error."}, "search": ["the learned potential PET-MAD, with D3's dispersion, relaxed 32 placings, and has a work of separation of 0.53 J/m² for this one, against its own bare slabs", "Cu₃TaS₄(100) is made neutral by a partly filled outer plane, and ends, before relaxing and in 2 cells of its face, in Cu, S₄ at 1.4 Å, Cu₄Ta₂ at 2.7 Å", "BaTe₃ ends, before relaxing and in one cell of its face, in Te₂, Te at 1.7 Å, Ba₂ at 2.2 Å, Te at 2.7 Å (the cut goes through a plane of Te₄, and leaves it partly filled, with Te₂)"], "other_endings": [], "bonding": "shortest distance across 2.68 Å (Te–Cu, the film's atom first); contacts within 1.17 times their covalent radii and 0.7 Å of both atoms' shortest: Te–Cu 3.4 per nm² at 2.68–2.70 Å", "structure": {"cell_A": [[5.448, 5.448, 0.0], [-5.448, 5.448, 0.0], [0.0, 0.0, 60.48]], "symbols": "Cu S S S S Cu Cu Ta Cu Cu Ta S S S S Cu Cu S S S S Cu Cu Ta Cu Cu Ta S S S S Cu Cu S S S S Cu Cu Ta Cu Cu Ta S S S S Cu Cu S S S S Cu Cu Ta Cu Cu Ta S S S S Cu Te Te Te Ba Ba Te Te Te Te Te Te Ba Ba Te Te Te Te Te Te Ba Ba Te Te Te Te Te Te Ba Ba Te Te Te Te Te Te Ba Ba Te Te Te", "substrate_atoms": 64, "positions_from_the_learned_potential_A": [[2.72, 2.73, 7.38], [-1.38, 9.51, 8.54], [1.38, 1.38, 8.55], [-1.34, 4.11, 8.54], [1.34, 6.79, 8.54], [0.0, 8.09, 9.88], [2.64, 5.45, 9.88], [-2.72, 8.17, 9.92], [0.0, 2.8, 9.88], [-2.65, 5.45, 9.87], [-2.72, 2.72, 9.72], [1.39, 4.05, 11.24], [-1.4, 6.84, 11.24], [1.41, 9.48, 11.12], [4.03, 6.86, 11.12], [2.72, 2.72, 12.61], [2.72, 8.17, 12.53], [4.06, 4.06, 13.95], [1.39, 1.39, 13.95], [-1.39, 4.06, 13.95], [1.39, 6.84, 13.95], [-0.0, 8.17, 15.29], [2.72, 5.45, 15.29], [-2.72, 8.17, 15.29], [0.0, 2.72, 15.29], [-2.72, 5.45, 15.29], [-2.72, 2.72, 15.29], [1.39, 4.06, 16.62], [-1.39, 6.84, 16.62], [-4.06, 4.06, 16.62], [-1.39, 1.39, 16.62], [-2.72, 8.17, 18.01], [-2.72, 2.72, 18.01], [4.06, 4.06, 19.4], [1.39, 1.39, 19.4], [-1.39, 4.06, 19.4], [1.39, 6.84, 19.4], [-0.0, 8.17, 20.74], [2.72, 5.45, 20.74], [-2.72, 8.17, 20.74], [0.0, 2.72, 20.74], [-2.72, 5.45, 20.74], [-2.72, 2.72, 20.74], [1.39, 4.06, 22.07], [-1.39, 6.84, 22.07], [-4.06, 4.06, 22.07], [-1.39, 1.39, 22.07], [-2.72, 8.17, 23.5], [-2.72, 2.73, 23.42], [-1.38, 9.44, 24.9], [1.39, 1.44, 24.9], [-1.43, 4.1, 24.78], [1.43, 6.8, 24.78], [-0.0, 8.0, 26.13], [2.74, 5.44, 26.13], [-2.72, 8.17, 26.3], [0.01, 2.88, 26.12], [-2.74, 5.45, 26.14], [-2.72, 2.72, 26.11], [1.38, 4.15, 27.48], [-1.38, 6.74, 27.49], [1.33, 9.43, 27.42], [-1.32, 1.44, 27.41], [-2.71, 2.71, 28.81], [-0.47, 8.14, 53.1], [0.51, 2.7, 53.1], [-2.71, 8.15, 51.44], [0.02, 10.87, 50.92], [0.01, 5.42, 50.92], [2.75, 8.14, 50.16], [-2.71, 4.99, 48.6], [2.74, 5.83, 48.61], [-0.45, 8.14, 48.57], [0.47, 2.69, 48.58], [-2.71, 8.14, 46.91], [0.02, 10.86, 46.36], [0.02, 5.42, 46.36], [2.75, 8.13, 45.8], [-2.69, 4.91, 44.12], [2.73, 5.91, 44.12], [-0.48, 8.13, 44.04], [0.52, 2.7, 44.05], [-2.71, 8.14, 42.36], [0.02, 10.86, 41.8], [0.02, 5.42, 41.8], [2.75, 8.13, 41.25], [-2.69, 4.91, 39.56], [2.73, 5.91, 39.57], [-0.48, 8.13, 39.48], [0.52, 2.7, 39.49], [-2.71, 8.14, 37.81], [0.02, 10.86, 37.25], [0.02, 5.42, 37.25], [2.75, 8.13, 36.69], [-2.71, 4.96, 35.01], [2.74, 5.86, 35.02], [-0.42, 8.16, 34.94], [0.45, 2.68, 34.97], [-2.72, 8.15, 33.34], [0.01, 10.88, 32.67], [0.02, 5.42, 32.75], [2.74, 8.13, 32.48], [-2.6, 4.73, 30.53], [2.63, 6.11, 30.52]], "relaxed_positions_A": [[2.72, 2.73, 7.38], [-1.38, 9.51, 8.54], [1.38, 1.38, 8.55], [-1.34, 4.11, 8.54], [1.34, 6.79, 8.54], [0.0, 8.09, 9.88], [2.64, 5.45, 9.88], [-2.72, 8.17, 9.92], [0.0, 2.8, 9.88], [-2.65, 5.45, 9.87], [-2.72, 2.72, 9.72], [1.39, 4.05, 11.24], [-1.4, 6.84, 11.24], [1.41, 9.48, 11.12], [4.03, 6.86, 11.12], [2.72, 2.72, 12.61], [2.72, 8.17, 12.53], [4.06, 4.06, 13.95], [1.39, 1.39, 13.95], [-1.39, 4.06, 13.95], [1.39, 6.84, 13.95], [0.0, 8.17, 15.29], [2.72, 5.45, 15.29], [-2.72, 8.17, 15.29], [0.0, 2.72, 15.29], [-2.72, 5.45, 15.29], [-2.72, 2.72, 15.29], [1.39, 4.06, 16.62], [-1.39, 6.84, 16.62], [-4.06, 4.06, 16.62], [-1.39, 1.39, 16.62], [-2.72, 8.17, 18.01], [-2.72, 2.72, 18.01], [4.06, 4.06, 19.4], [1.39, 1.39, 19.4], [-1.39, 4.06, 19.4], [1.39, 6.84, 19.4], [0.0, 8.17, 20.74], [2.72, 5.45, 20.74], [-2.72, 8.17, 20.74], [0.0, 2.72, 20.74], [-2.72, 5.45, 20.74], [-2.72, 2.72, 20.74], [1.39, 4.06, 22.07], [-1.39, 6.84, 22.07], [-4.06, 4.06, 22.07], [-1.39, 1.39, 22.07], [-2.72, 8.17, 23.5], [-2.72, 2.72, 23.43], [-1.38, 9.45, 24.9], [1.38, 1.44, 24.9], [-1.43, 4.1, 24.79], [1.43, 6.79, 24.79], [-0.01, 8.01, 26.12], [2.75, 5.44, 26.16], [-2.72, 8.17, 26.3], [0.02, 2.88, 26.12], [-2.75, 5.44, 26.17], [-2.72, 2.72, 26.11], [1.39, 4.14, 27.51], [-1.39, 6.75, 27.51], [1.33, 9.42, 27.43], [-1.32, 1.46, 27.43], [-2.72, 2.71, 28.82], [-0.48, 8.15, 53.11], [0.5, 2.71, 53.1], [-2.72, 8.15, 51.45], [0.01, 10.88, 50.93], [0.0, 5.43, 50.93], [2.74, 8.14, 50.17], [-2.72, 4.99, 48.61], [2.73, 5.84, 48.62], [-0.46, 8.15, 48.58], [0.46, 2.7, 48.59], [-2.72, 8.14, 46.92], [0.01, 10.87, 46.37], [0.01, 5.42, 46.36], [2.74, 8.14, 45.81], [-2.7, 4.92, 44.13], [2.72, 5.92, 44.13], [-0.49, 8.13, 44.04], [0.5, 2.71, 44.05], [-2.72, 8.14, 42.37], [0.01, 10.87, 41.81], [0.01, 5.42, 41.81], [2.74, 8.14, 41.25], [-2.7, 4.92, 39.57], [2.72, 5.92, 39.57], [-0.49, 8.13, 39.49], [0.5, 2.71, 39.5], [-2.72, 8.14, 37.81], [0.01, 10.87, 37.26], [0.01, 5.42, 37.26], [2.74, 8.14, 36.7], [-2.72, 4.96, 35.03], [2.75, 5.88, 35.03], [-0.42, 8.16, 34.95], [0.44, 2.68, 34.96], [-2.71, 8.14, 33.35], [0.01, 10.87, 32.61], [0.02, 5.42, 32.73], [2.74, 8.14, 32.44], [-2.59, 4.76, 30.54], [2.61, 6.08, 30.54]], "largest_force_eV_per_A": 0.053}, "notes_on_the_results": {"warnings": ["Cu₃TaS₄'s bare levels, and so the dipole, are those of its partly filled plane, and may be far from a real surface's. So may the line-up, where the crystals hardly bond.", "BaTe₃'s bare levels, and so the dipole, are those of its partly filled plane, and may be far from a real surface's. So may the line-up, where the crystals hardly bond.", "Alone, the slab of Cu₃TaS₄ has rearranged, moving an atom of Cu by 3.9 Å. Its bare levels are that slab's, and the work is measured against it.", "The two joined cells are within 0.1 J/m² of each other, so either may form. The standard errors allow half of the differences between their values.", "The comparison with measurements had each search's own bare slabs and joined cell, so it doesn't test a work that is found this way."]}, "run_times": ["structure search with the learned potential PET-MAD and D3 (104 atoms): 154 s on 16 vCPUs (AMD EPYC).", "r²SCAN+rVV10 potentials and edges of a bulk crystal in our DFT code, 2 runs (8 atoms): 6 to 9 s each on 16 vCPUs (AMD EPYC).", "HSE06 band edges of a bulk crystal in our DFT code, 2 runs (8 atoms): 15 to 32 s each on 16 vCPUs (AMD EPYC, Intel Xeon).", "r²SCAN+rVV10 relaxation of a slab in our DFT code, 3 runs (40 to 104 atoms): 36 to 156 s each on 16 vCPUs (AMD EPYC).", "r²SCAN+rVV10 single point of a slab in our DFT code, 3 runs (40 to 104 atoms): 66 to 321 s each on 16 vCPUs (AMD EPYC, Intel Xeon).", "r²SCAN+rVV10 single point of the table's slab in our DFT code (64 atoms): 142 s on 16 vCPUs (Intel Xeon).", "r²SCAN+rVV10 single point of a slab in our DFT code, 2 runs (104 atoms): 146 to 315 s each on 16 vCPUs (AMD EPYC, Intel Xeon).", "r²SCAN+rVV10 single point of a slab in our DFT code, 2 runs (40 to 64 atoms): 88 to 226 s each on 8 vCPUs (AMD EPYC, Intel Xeon).", "potentials and band edges of a bulk crystal in our DFT code, in r²SCAN+rVV10, 2 runs (8 atoms): 5 s each on 16 vCPUs (AMD EPYC, Intel Xeon).", "search of a film's placings with the learned potential PET-MAD and D3 (104 atoms): 60 s on 16 vCPUs (Intel Xeon).", "r²SCAN+rVV10 relaxation of a slab in our DFT code (104 atoms): 405 s on 16 vCPUs (Intel Xeon).", "HSE06 band edges of Cu₃TaS₄, at listed points and over the zone, in our DFT code (8 atoms): 20 s on 16 vCPUs (AMD EPYC).", "HSE06 band edges of BaTe₃, at listed points and over the zone, in our DFT code (8 atoms): 19 s on 16 vCPUs (AMD EPYC)."]}